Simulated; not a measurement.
{"reaction": "IrCp(CO) + NH3 → IrH(NH2)Cp(CO)", "what": "Oxidative addition in the gas: the metal inserts into the N–H bond of NH3.", "abbreviations": {"Cp": "cyclopentadienyl, C5H5"}, "about": "One reaction of two uncharged molecules in the gas. The first is a precursor for atomic layer or chemical vapour deposition, a fragment of one or the product of its earlier exchanges, and the other a co-reactant, etchant, by-product or radical that it may meet. Such reactions run where doses overlap, and are only analogues of those on a surface. The reaction was listed by rule, so the same pair may react faster in another way, and its molecules may never have been made. Each is taken as a monomer, though some, such as BH3 and many of Al's, dimerise. Formulas show which atoms are joined, and no multiple bonds.", "method": {"program": "PySCF 2.15.1, in Gaussian basis sets with density fitting. Elements beyond Kr have scalar-relativistic core potentials, and lighter ones no relativity.", "search": "The learned potential OrbMol-v2 searched each molecule's shapes, conformers and spins. It sought the path from random guesses with the bonds half made, and by drawing the free molecules together, and followed each saddle down on both sides. Isomers of one complex are taken to interconvert freely.", "structures": "The lowest few forms of each molecule and the lowest path's saddles were relaxed in ωB97X-D3(BJ), in def2-TZVP with def2-SVP on C and H. So were that path's intermediates, and the reactants' complex and the deepest one where the potential binds them by over 34 kJ/mol, in one whole spin. That functional also gave the harmonic vibrations (by finite differences), the dipoles, the Mayer bond orders and the Hirshfeld charges, whose free atoms are spherical, spin-restricted Hartree–Fock ones.", "energies": "Single points on those structures in def2-TZVPD, with no counterpoise correction. ωB97M-V is the main method, and each molecule has the spin that is lowest in it. Open shells are unrestricted, and so is a singlet saddle, pair's complex or molecule with a partly filled d shell, where ωB97X-D3(BJ) finds that lower. Those states were tested for stability only in that functional, from which the others start. The d⁰ molecules of Cr, Ru and Os were tested too, unless a doubt says otherwise, but are taken as open shells only where all four functionals prefer that by 8 kJ/mol or more, since exact exchange favours it. Other singlet molecules are restricted and untested. r²SCAN has no exact exchange, and usually puts barriers too low. Spin–orbit coupling is left out, but for the levels of free O, OH and halogen atoms, which are from separate first-order PBE0 runs in our DFT code.", "CCSD(T)": "On restricted Hartree–Fock orbitals with a frozen core, in def2-TZVPP, plus MP2's change on going to def2-QZVPP. It isn't extrapolated to a complete basis. Transition metals' outer s and p shells, and the d shells of Ga to Br and In to I, are correlated in these valence bases with no counterpoise correction, which overbinds their saddles and complexes (by up to 26 kJ/mol, or 39%, in a few tests in MP2).", "thermal_terms": "Ideal gases at 1 bar, of rigid rotors with unscaled harmonic vibrations, each in one conformer. The entropy of modes under about 100 cm⁻¹ is damped by Grimme's formula. All the methods share these terms.", "rates": "Transition-state theory from the free reactants over each saddle, with Eckart's tunnelling. That is in series with their meeting, as hard spheres 5 Å across, and with the products' parting, by detailed balance with such a meeting (or for a single product, with its falling apart at kT/h). They're forward rates, in the limit of high pressure, with any complex in a steady state. An error of 10 kJ/mol changes one eightfold at 300 °C. The shared entropies' error can be tenfold too, and isn't in the spread."}, "known_errors": ["Against measurements on small molecules, ωB97M-V missed three of our five marks. Its reaction enthalpies are off by 7 kJ/mol on average (8%) in 27 cases with no transition metal, which passed, and by 20 (24%) in 14 with one, which missed. Its 16 rates of abstraction are off threefold on average, which passed. Its 12 other rates are off twentyfold, and their changes between like cases by 106%, which missed. The worst are its only two of transition metals: Ti(NMe2)4 with NH3 is ten million times too slow, for no known reason, and Fe(CO)4 with H2, which changes spin, 20,000 times too fast. Its 20 activation energies are off by 7 kJ/mol (42%), which missed. In that order CCSD(T), which lacks that Ti case, is off by 6%, 16%, elevenfold, eightfold and 21%. Four more cases have no calculated rate. Nearly all the rates are of silanes and germanes, and none is of Mo, W, Ru, Rh or Ir, nor of an exchange between centres, a silylation, an addition to an oxo or a transfer of O.", "In 47 random cases with a rate, most of them small, a separate search from other random starts gave one over ten times higher in 1 (2%), by 300,000 times, and over ten times lower in 2.", "DFT refines only the potential's lowest saddle for a stage, unless that fails. "], "molecules": {"IrCp(CO)": {"spin": "triplet", "other_spins_over_it_kJ_mol": {"singlet, as one determinant that mixes spins (⟨S²⟩ is 0.56 in ωB97M-V), so the pure spin's gap can be twice this": {"ωB97M-V": 9.7, "PW6B95-D3(BJ)": 6.1, "PBE0-D3(BJ)": 8.6, "r²SCAN-D4": 11.7}}, "charges_e": ["Ir +0.03"], "dipole_D": 2.92, "symmetry_number": 1}, "NH3": {"spin": "singlet", "reacting_bonds": ["N–H 1.01 Å, order 1.00"], "charges_e": ["N -0.33"], "dipole_D": 1.7, "symmetry_number": 3}, "IrH(NH2)Cp(CO)": {"spin": "singlet", "reacting_bonds": ["Ir–N 2.05 Å, order 0.83", "Ir–H 1.58 Å, order 0.87"], "charges_e": ["Ir +0.18"], "dipole_D": 2.68, "symmetry_number": 1}}, "the_parted_bond_in_the_product": "N–H 2.43 Å, order 0.02", "reaction_enthalpy_at_298_K_kJ_mol": {"ωB97M-V": -130.8, "PW6B95-D3(BJ)": -124.1, "PBE0-D3(BJ)": -130.2, "r²SCAN-D4": -133.8, "CCSD(T)": -147.4, "range": "23.3 kJ/mol, 17% of their mean size", "signs": "agree"}, "of_which_zero_point_kJ_mol": 5.4, "reaction_entropy_at_298_K_J_mol_K": -162.7, "ωB97M-V_reaction_free_energy_at_1_bar_kJ_mol": {"100 °C": -70.0, "200 °C": -53.7, "300 °C": -37.6, "400 °C": -21.6}, "paths": [{"whole_spin": "singlet", "tries": 264, "path": "The lowest found. A lower one may exist.", "stages": [{"saddle_between": "the reactants' complex and the product, by descents on the potential, whose saddle is like this one", "imaginary_mode_cm-1": "1294i", "enthalpy_over_the_free_reactants_at_298_K_kJ_mol": {"ωB97M-V": -45.1, "PW6B95-D3(BJ)": -43.4, "PBE0-D3(BJ)": -51.9, "r²SCAN-D4": -52.8, "CCSD(T)": -63.0, "range": "19.6 kJ/mol, 38% of their mean size", "signs": "agree"}, "of_which_zero_point_kJ_mol": -1.6, "entropy_at_298_K_J_mol_K": -162.9, "parting": ["N–H 1.40 Å, order 0.29"], "forming": ["Ir–N 2.12 Å, order 0.64", "Ir–H 1.63 Å, order 0.65"], "charge_on_the_first_reactants_atoms_e": 0.03, "structure_Å": "Ir 0.00 0.00 0.00; C 1.22 -1.58 0.95; H 0.82 -2.56 1.21; C 1.83 -1.23 -0.30; H 1.95 -1.88 -1.16; C 2.23 0.14 -0.20; H 2.74 0.72 -0.98; C 1.95 0.59 1.14; H 2.15 1.59 1.52; C 1.38 -0.47 1.86; H 1.04 -0.44 2.90; C -1.71 -0.66 0.10; O -2.78 -1.10 0.16; N -0.73 1.86 -0.73; H -1.55 2.13 -0.21; H -0.50 0.65 -1.41; H 0.01 2.54 -0.63"}]}, {"whole_spin": "triplet", "tries": 216, "path": "The lowest found, which DFT didn't confirm whole, so it has no rate. A lower one may exist.", "stages": [{"no_saddle_in_DFT": "The potential has one between the reactants' complex and the product. DFT converged no saddle from it.", "electronic_energy_of_the_potentials_saddle_over_the_free_reactants_kJ_mol": {"ωB97M-V": 160.3, "PW6B95-D3(BJ)": 152.2, "PBE0-D3(BJ)": 147.7, "r²SCAN-D4": 129.3, "range": "31.0 kJ/mol, 21% of their mean size", "signs": "agree"}}]}], "rates": {"whole_spin": "singlet", "°C": [100, 200, 300, 400], "log10_rate_constant_cm3_per_molecule_and_s": {"ωB97M-V": [-9.3, -9.8, -10.4, -10.9], "PW6B95-D3(BJ)": [-9.4, -10.0, -10.6, -11.0], "PBE0-D3(BJ)": [-9.3, -9.4, -9.9, -10.4], "r²SCAN-D4": [-9.3, -9.4, -9.8, -10.3], "CCSD(T)": [-9.3, -9.2, -9.3, -9.6], "range": [0.1, 0.8, 1.3, 1.4]}, "ωB97M-V_log10_chance_per_collision": [-0.1, -0.6, -1.3, -1.8], "ωB97M-V_limited_at_300_°C_by": "a saddle", "ωB97M-V_tunnelling_factor_at_the_highest_saddle": [1.0, 1.0, 1.0, 1.0]}, "doubts": ["A single product has to lose its energy in collisions, so at a reactor's low pressure the rate can be far lower, or the product may fall apart in another way.", "An open 5d shell has strong spin–orbit coupling, which is left out, and can move these energies by tens of kJ/mol.", "Some of these results are doubtful; see the notes after them."], "notes_on_the_results": {"doubts": ["The rate is the singlet path's, which the reactants in their lowest spins can reach only by a change of spin. That crossing wasn't calculated, and can make it far slower.", "Its highest saddle lies below the free reactants in electronic energy, where transition-state theory overstates the rate. No barrier was sought on the way into the complex before it."]}, "run_times": ["search over shapes, conformers and spins, with the learned potential OrbMol-v2, 3 runs (4 to 17 atoms): 12 to 98 s each on 4 vCPUs (AMD EPYC, Intel Xeon).", "ωB97X-D3(BJ) relaxations and vibrations, and single points in four functionals, in PySCF, 2 runs (13 to 17 atoms): 1,883 to 1,896 s each on 8 vCPUs (AMD EPYC).", "ωB97X-D3(BJ) relaxations and vibrations, and single points in four functionals, in PySCF (4 atoms): 16 s on 4 vCPUs (AMD EPYC).", "search for a reaction's path, with the learned potential OrbMol-v2, 6 runs (17 atoms): 235 to 799 s each on 16 vCPUs (AMD EPYC, Intel Xeon).", "ωB97X-D3(BJ) saddle search and vibrations, and single points in four functionals, in PySCF, 2 runs (17 atoms): 1,243 to 5,462 s each on 8 vCPUs (AMD EPYC, Intel Xeon).", "CCSD(T) in a triple-zeta basis, and MP2 in that and a quadruple-zeta one, in PySCF, 3 runs (13 to 17 atoms): 4,052 to 7,617 s each on 32 vCPUs (AMD EPYC).", "CCSD(T) in a triple-zeta basis, and MP2 in that and a quadruple-zeta one, in PySCF (4 atoms): 8 s on 4 vCPUs (AMD EPYC)."]}